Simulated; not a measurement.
{"series": "Adsorption of CF2 on fluorinated SiO₂", "what_changes": "its form and face", "about": "These values are gathered from the members' own records, and the series may have further members that aren't given here. A pair of members is compared in the methods that have both. The methods disagree on it if two put it in opposite orders, each by more than any stated margin, and it's otherwise too close to tell if one is within that margin. Signs are counted likewise. A percentage is null where the mean size is within the margin. Agreement between methods doesn't show that they're right.", "quantities": [{"quantity": "adsorption energy, in eV", "methods_and_checks": ["Plane-wave PAW DFT, with one adsorbate in a periodic slab's cell. A learned potential proposed the poses, r²SCAN+rVV10 relaxed the best, and the other functionals took its lowest structure, which they relaxed again on metals and left as it was elsewhere, so another form may be lower in them. Each value is for the lowest structure found in which the adsorbate stays whole, counted from the clean slab and the free adsorbate, and is negative for binding. A member that reacted in every start, or in effect in its lowest structure, is missing. Reactions weren't searched for and no barrier was calculated, so a member with no remark on a lower product may be only metastable too. Members can also differ in their cell, as each one's coverage shows, and unlike surfaces in their slab's thickness and in how fully they're ended."], "members": [{"member": "α-quartz SiO₂(0001) with 9.7 F per nm²", "note": "0.7 per nm²; no bond to the surface; the search also met a lower product of a reaction, at -0.84 eV in r²SCAN+rVV10; its class is unchecked against measurements", "r²SCAN+rVV10": -0.25, "rev-vdW-DF2": -0.17, "RPBE-D3": -0.11, "HSE06-D3": -0.19, "ωB97M-V": -0.23}, {"member": "α-cristobalite SiO₂(101) with 4.9 F per nm²", "note": "0.6 per nm²; no bond to the surface; the search also met a lower product of a reaction, at -0.87 eV in r²SCAN+rVV10; its class is unchecked against measurements", "r²SCAN+rVV10": -0.25, "rev-vdW-DF2": -0.19, "RPBE-D3": -0.14, "HSE06-D3": -0.2, "ωB97M-V": -0.23}, {"member": "amorphous SiO₂ with 4.1 F per nm²", "note": "0.7 per nm²; no bond to the surface, reaching below the outermost atoms; counted from a metastable form of the clean slab; the search also met a lower product of a reaction, at -1.74 eV in r²SCAN+rVV10; its class is unchecked against measurements", "r²SCAN+rVV10": -0.32, "rev-vdW-DF2": -0.25, "RPBE-D3": -0.19, "HSE06-D3": -0.26, "ωB97M-V": -0.31}], "agreement": {"margin": 0.05, "all methods": {"on_each_member's_sign": {"agree": 3, "disagree": 0}, "on_each_pair's_order": {"agree": 1, "disagree": 0, "too_close_to_tell": 2}}, "rev-vdW-DF2 against r²SCAN+rVV10": {"on_each_member's_sign": {"agree": 3, "disagree": 0}, "on_each_pair's_order": {"agree": 2, "disagree": 0, "too_close_to_tell": 1}, "mean_difference": 0.07, "mean_absolute_difference_as_percent_of_the_mean_size": 25.6, "mean_absolute_difference_in_changes_between_members_as_percent_of_their_mean_size": null}, "RPBE-D3 against r²SCAN+rVV10": {"on_each_member's_sign": {"agree": 3, "disagree": 0}, "on_each_pair's_order": {"agree": 1, "disagree": 0, "too_close_to_tell": 2}, "mean_difference": 0.127, "mean_absolute_difference_as_percent_of_the_mean_size": 46.3, "mean_absolute_difference_in_changes_between_members_as_percent_of_their_mean_size": null}, "HSE06-D3 against r²SCAN+rVV10": {"on_each_member's_sign": {"agree": 3, "disagree": 0}, "on_each_pair's_order": {"agree": 2, "disagree": 0, "too_close_to_tell": 1}, "mean_difference": 0.0567, "mean_absolute_difference_as_percent_of_the_mean_size": 20.7, "mean_absolute_difference_in_changes_between_members_as_percent_of_their_mean_size": null}, "ωB97M-V against r²SCAN+rVV10": {"on_each_member's_sign": {"agree": 3, "disagree": 0}, "on_each_pair's_order": {"agree": 2, "disagree": 0, "too_close_to_tell": 1}, "mean_difference": 0.0167, "mean_absolute_difference_as_percent_of_the_mean_size": 6.1, "mean_absolute_difference_in_changes_between_members_as_percent_of_their_mean_size": null}}}]}